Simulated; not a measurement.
{"title": "Ordered monolayers of R–SH (R = octadecyl) on bare tetragonal W₂N(001), of the β-Mo₂N type, with an N-rich top layer", "method": "Plane-wave PAW DFT in VASP 6.6.1, at 0 K with no vibrations. rev-vdW-DF2 relaxed the structures, and r²SCAN+rVV10, optB88-vdW and BEEF-vdW are single points on those. The three vdW-DFs use VASP's recommended PAW datasets at 500 eV, and r²SCAN+rVV10 harder ones at 600 eV. The single points have real-space projectors, a dipole correction and on a metal a finer mesh of k-points than the relaxations. Smearing is Gaussian, of 0.15 eV on a metal and otherwise 0.03, and energies are extrapolated to none. At each density, rigid molecules with extended chains were packed from random starts, the learned potential PET-MAD-S with D3 relaxed and varied the best of those, and DFT relaxed the lowest few. The free molecule is the lowest of up to four conformers, with its chain extended.", "known_errors": "This kind of calculation missed our marks against measured monolayers, each of which was compared at its measured density, or else at the one with the lowest energy per molecule. For 33 layers the change of work function was off by 0.5 to 0.6 eV (69 to 87%, by the functional), mostly too negative, which is about as poor as guessing one value. Only 8 of those were measured from a clean face, and there rev-vdW-DF2 was off by 0.4 eV (56%). The tilts of 22 were off by 23° (109%), mostly too large. The thicknesses of 13 were off by 18%, and the densities of 18 by 19%, both mostly too small. The energies are unchecked. A second, harder search of 55 random layers found a packing over 0.1 eV lower for 3 of them, by up to 0.3 eV (16%). It moved their changes of work function, which depend strongly on the packing, by about 0.14 eV (12%) on average, and by up to 1.6 eV. Finer k-points moved 16 layers' energies by at most 0.02 eV (0.3% on average). The layer is a perfect crystal with at most three molecules in its cell, on a flat face. So small a cell can space the heads unevenly, which overstates a layer's crowding. A real layer has disordered chains, domains and pinholes, and may rebuild the face, as thiolates do on Cu, Ag and Au by binding adatoms. The search started from the stated form of the head, with acidic protons free to move, so another form may be lower. No barrier to forming the layer, or to its falling apart, was calculated. The energies leave out the entropy that a gas loses on binding, and any solvent, so they don't by themselves say which density forms. ", "face": {"name": "bare tetragonal W₂N(001), of the β-Mo₂N type, with an N-rich top layer", "made": "The slab was cut from the bulk crystal, with 4 atomic layers. The lowest 2 are held at the bulk's places. A wide search with a learned potential then found this form, in which the second layer's N have moved up into the top one. In rev-vdW-DF2, in our DFT code and a larger cell, it's 2.9 eV per nm² lower than the relaxed cut. It keeps the lattice constants of r²SCAN+rVV10, and was relaxed again in each layer's own cell.", "caveat": "This ordered crystal is a model of the cubic phase, whose N atoms are disordered. In r²SCAN+rVV10 this slab can have weak magnetic moments, which may be an artefact of the functional. The values here are with no spin. A layer may bind the face as it was cut so much more strongly as to undo this form, which the search didn't try."}, "molecule": {"formula": "C₁₈H₃₈S", "smiles": "SCCCCCCCCCCCCCCCCCC", "R": "octadecyl"}, "equation": "R–SH → RS* + ½ H₂", "notation": "* marks what is on the face, and a negative energy is downhill from the clean face and the gas. A tilt is from the face's normal, and the thickness runs from the clean face's highest atom to each molecule's highest, both other than H, and is averaged over the cell's molecules. The change of work function is that of the vacuum level over the face, against that under the slab.", "layers": [{"molecules_per_nm²": 5.46, "area_per_molecule_Å²": 18.3, "molecules_in_the_cell": 1, "k_points": "10×10", "energy_of_the_equation_per_molecule_eV": {"rev-vdW-DF2": -3.26, "r²SCAN+rVV10": -3.42, "optB88-vdW": -3.89, "BEEF-vdW": -2.46}, "energy_per_area_in_rev-vdW-DF2_eV_per_nm²": -17.8, "change_of_work_function_eV": {"rev-vdW-DF2": -0.25, "r²SCAN+rVV10": 0.01, "optB88-vdW": -0.19, "BEEF-vdW": -0.1}, "work_function_of_the_clean_slab_eV": {"rev-vdW-DF2": 3.99, "r²SCAN+rVV10": 3.63, "optB88-vdW": 4.0, "BEEF-vdW": 3.95}, "tilt_of_each_tail_degrees": [22], "thickness_Å": 23.2, "gauche_bonds_within_the_cell's_tails": 0, "each_molecule's_bonds_to_the_face_Å": ["S–W 2.58, S–W 2.59"], "packings_relaxed_with_the_potential": 50, "DFT's_other_packings_above_it_eV_per_molecule": [0.01, 0.12]}, {"molecules_per_nm²": 3.64, "area_per_molecule_Å²": 27.5, "molecules_in_the_cell": 2, "k_points": "5×7", "energy_of_the_equation_per_molecule_eV": {"rev-vdW-DF2": -3.3, "r²SCAN+rVV10": -3.46, "optB88-vdW": -3.91, "BEEF-vdW": -2.57}, "energy_per_area_in_rev-vdW-DF2_eV_per_nm²": -12.0, "change_of_work_function_eV": {"rev-vdW-DF2": -0.25, "r²SCAN+rVV10": -0.06, "optB88-vdW": -0.2, "BEEF-vdW": -0.14}, "work_function_of_the_clean_slab_eV": {"rev-vdW-DF2": 4.01, "r²SCAN+rVV10": 3.65, "optB88-vdW": 4.02, "BEEF-vdW": 3.97}, "tilt_of_each_tail_degrees": [52, 52], "thickness_Å": 16.3, "gauche_bonds_within_the_cell's_tails": 0, "each_molecule's_bonds_to_the_face_Å": ["S–W 2.53, S–W 2.67", "S–W 2.57, S–W 2.63"], "packings_relaxed_with_the_potential": 80, "DFT's_other_packings_above_it_eV_per_molecule": [0.0, 0.04]}], "between_the_densities": {"molecules_per_nm²_with_the_lowest_energy_per_molecule": {"rev-vdW-DF2": 3.64, "r²SCAN+rVV10": 3.64, "optB88-vdW": 3.64, "BEEF-vdW": 3.64}, "one_density_is_within_0.05_eV_of_the_lowest_in_every_method": true, "energy_of_each_added_molecule_eV": {"from 3.64 to 5.46 per nm²": {"rev-vdW-DF2": -3.2, "r²SCAN+rVV10": -3.3, "optB88-vdW": -3.9, "BEEF-vdW": -2.2}}, "note": "An added molecule's energy is a small difference between two layers, which magnifies their errors several times."}, "structure_of_one_layer": {"molecules_per_nm²": 5.46, "cell_Å": [[3.026, -3.026, 0.0], [3.026, 3.026, 0.0], [0.0, 0.0, 48.0]], "atoms_Å": ["W 3.03 -0.00 1.00 held", "N 1.51 -1.51 1.14 held", "W 0.00 0.00 1.29 held", "W 1.51 1.51 2.96 held", "N 3.03 0.00 3.10 held", "W 1.51 -1.51 3.25 held", "W 0.03 0.00 5.08", "W 3.04 -0.00 5.16", "W 4.56 1.32 7.10", "W 4.57 -1.36 7.07", "N 0.20 -0.02 7.13", "N 2.88 -0.02 7.24", "S 4.83 -0.04 9.28", "C 3.39 -0.08 10.40", "C 3.62 0.85 11.60", "C 2.56 0.71 12.68", "C 2.84 1.59 13.90", "C 1.81 1.44 15.03", "C 2.11 2.32 16.24", "C 1.11 2.15 17.38", "C 1.41 3.02 18.60", "C 0.43 2.82 19.76", "C 0.73 3.70 20.98", "C -0.23 3.48 22.14", "C 0.05 4.37 23.35", "C -0.90 4.14 24.52", "C -0.62 5.05 25.72", "C -1.57 4.80 26.90", "C -1.31 5.71 28.10", "C -2.24 5.44 29.29", "C -2.00 6.35 30.49", "H 2.47 0.19 9.85", "H 3.28 -1.13 10.73", "H 3.67 1.89 11.24", "H 4.61 0.61 12.04", "H 2.49 -0.34 13.00", "H 1.56 0.97 12.27", "H 2.90 2.65 13.59", "H 3.84 1.34 14.30", "H 0.80 1.69 14.64", "H 1.76 0.38 15.34", "H 3.13 2.08 16.62", "H 2.14 3.38 15.94", "H 1.08 1.09 17.69", "H 0.09 2.38 17.01", "H 2.44 2.81 18.95", "H 1.41 4.09 18.30", "H 0.44 1.76 20.06", "H -0.60 3.03 19.41", "H 1.77 3.50 21.32", "H 0.71 4.77 20.67", "H -1.27 3.66 21.79", "H -0.20 2.42 22.45", "H 1.10 4.20 23.69", "H 0.01 5.44 23.04", "H -0.84 3.09 24.84", "H -1.94 4.30 24.18", "H -0.70 6.11 25.41", "H 0.42 4.90 26.06", "H -2.61 4.93 26.57", "H -1.48 3.75 27.22", "H -0.26 5.60 28.43", "H -1.41 6.77 27.79", "H -2.13 4.38 29.60", "H -3.29 5.54 28.95", "H -2.70 6.12 31.31", "H -2.14 7.41 30.22", "H -0.98 6.24 30.88"]}, "run_times": ["rev-vdW-DF2 relaxation of a molecule in VASP, with the learned potential PET-MAD-S choosing the steps, 2 runs (57 atoms): 484 to 577 s each on 32 vCPUs (AMD EPYC).", "single points of a molecule in VASP, in rev-vdW-DF2, optB88-vdW, BEEF-vdW (57 atoms): 556 s on 32 vCPUs (AMD EPYC).", "single points of a molecule in VASP, in r²SCAN+rVV10 (57 atoms): 564 s on 32 vCPUs (AMD EPYC).", "rev-vdW-DF2 relaxation of a molecule in VASP, with the learned potential PET-MAD-S choosing the steps (2 atoms): 160 s on 8 vCPUs (AMD EPYC).", "single points of a molecule in VASP, in rev-vdW-DF2, optB88-vdW, BEEF-vdW (2 atoms): 206 s on 8 vCPUs (AMD EPYC).", "single points of a molecule in VASP, in r²SCAN+rVV10 (2 atoms): 183 s on 8 vCPUs (AMD EPYC).", "search over packings with the learned potential PET-MAD-S and D3 (68 atoms): 241 s on 16 vCPUs (AMD EPYC).", "rev-vdW-DF2 relaxation in VASP, with the learned potential PET-MAD-S choosing the steps, 6 runs (68 to 148 atoms): 981 to 9,247 s each on 32 vCPUs (Intel Xeon).", "rev-vdW-DF2 relaxation in VASP, with the learned potential PET-MAD-S choosing the steps, 4 runs (12 to 36 atoms): 895 to 5,093 s each on 16 vCPUs (AMD EPYC, Intel Xeon).", "single points in VASP, in rev-vdW-DF2, optB88-vdW, BEEF-vdW, 2 runs (68 to 148 atoms): 1,254 to 4,869 s each on 32 vCPUs (AMD EPYC, Intel Xeon).", "single points in VASP, in r²SCAN+rVV10, 4 runs (12 to 148 atoms): 1,296 to 9,218 s each on 32 vCPUs (AMD EPYC).", "single points in VASP, in rev-vdW-DF2, with spin, 2 runs (68 to 148 atoms): 744 to 3,519 s each on 32 vCPUs (AMD EPYC).", "single points in VASP, in rev-vdW-DF2, optB88-vdW, BEEF-vdW, 2 runs (12 to 36 atoms): 962 to 6,104 s each on 16 vCPUs (AMD EPYC, Intel Xeon).", "search over packings with the learned potential PET-MAD-S and D3 (148 atoms): 1,085 s on 32 vCPUs (AMD EPYC)."]}